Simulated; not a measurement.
{"reaction": "ScBr3 + In(CH3)3 → Sc(CH3)Br2 + In(CH3)2Br", "what": "Exchange of ligands in the gas: Br on Sc changes places with CH3 on the In of In(CH3)3.", "about": "One reaction of two uncharged molecules in the gas. The first is a precursor for atomic layer or chemical vapour deposition, a fragment of one or the product of its earlier exchanges, and the other a co-reactant, etchant, by-product or radical that it may meet. Such reactions run where doses overlap, and are only analogues of those on a surface. The reaction was listed by rule, so the same pair may react faster in another way, and its molecules may never have been made. Each is taken as a monomer, though some, such as BH3 and many of Al's, dimerise. Formulas show which atoms are joined, and no multiple bonds.", "method": {"program": "PySCF 2.15.1, in Gaussian basis sets with density fitting. Elements beyond Kr have scalar-relativistic core potentials, and lighter ones no relativity.", "search": "The learned potential OrbMol-v2 searched each molecule's shapes, conformers and spins. It sought the path from random guesses with the bonds half made, and by drawing the free molecules together, and followed each saddle down on both sides. Isomers of one complex are taken to interconvert freely.", "structures": "The lowest few forms of each molecule and the lowest path's saddles were relaxed in ωB97X-D3(BJ), in def2-TZVP with def2-SVP on C and H. So were that path's intermediates, and the reactants' complex and the deepest one where the potential binds them by over 34 kJ/mol, in one whole spin. That functional also gave the harmonic vibrations (by finite differences), the dipoles, the Mayer bond orders and the Hirshfeld charges, whose free atoms are spherical, spin-restricted Hartree–Fock ones.", "energies": "Single points on those structures in def2-TZVPD, with no counterpoise correction. ωB97M-V is the main method, and each molecule has the spin that is lowest in it. Open shells are unrestricted, and so is a singlet saddle, pair's complex or molecule with a partly filled d shell, where ωB97X-D3(BJ) finds that lower. Those states were tested for stability only in that functional, from which the others start. The d⁰ molecules of Cr, Ru and Os were tested too, unless a doubt says otherwise, but are taken as open shells only where all four functionals prefer that by 8 kJ/mol or more, since exact exchange favours it. Other singlet molecules are restricted and untested. r²SCAN has no exact exchange, and usually puts barriers too low. Spin–orbit coupling is left out, but for the levels of free O, OH and halogen atoms, which are from separate first-order PBE0 runs in our DFT code.", "CCSD(T)": "On restricted Hartree–Fock orbitals with a frozen core, in def2-TZVPP, plus MP2's change on going to def2-QZVPP. It isn't extrapolated to a complete basis. Transition metals' outer s and p shells, and the d shells of Ga to Br and In to I, are correlated in these valence bases with no counterpoise correction, which overbinds their saddles and complexes (by up to 26 kJ/mol, or 39%, in a few tests in MP2).", "thermal_terms": "Ideal gases at 1 bar, of rigid rotors with unscaled harmonic vibrations, each in one conformer. The entropy of modes under about 100 cm⁻¹ is damped by Grimme's formula. All the methods share these terms.", "rates": "Transition-state theory from the free reactants over each saddle, with Eckart's tunnelling. That is in series with their meeting, as hard spheres 5 Å across, and with the products' parting, by detailed balance with such a meeting (or for a single product, with its falling apart at kT/h). They're forward rates, in the limit of high pressure, with any complex in a steady state. An error of 10 kJ/mol changes one eightfold at 300 °C. The shared entropies' error can be tenfold too, and isn't in the spread."}, "known_errors": ["Against measurements on small molecules, ωB97M-V missed three of our five marks. Its reaction enthalpies are off by 7 kJ/mol on average (8%) in 27 cases with no transition metal, which passed, and by 20 (24%) in 14 with one, which missed. Its 16 rates of abstraction are off threefold on average, which passed. Its 12 other rates are off twentyfold, and their changes between like cases by 106%, which missed. The worst are its only two of transition metals: Ti(NMe2)4 with NH3 is ten million times too slow, for no known reason, and Fe(CO)4 with H2, which changes spin, 20,000 times too fast. Its 20 activation energies are off by 7 kJ/mol (42%), which missed. In that order CCSD(T), which lacks that Ti case, is off by 6%, 16%, elevenfold, eightfold and 21%. Four more cases have no calculated rate. Nearly all the rates are of silanes and germanes, and none is of Mo, W, Ru, Rh or Ir, nor of an exchange between centres, a silylation, an addition to an oxo or a transfer of O.", "In 47 random cases with a rate, most of them small, a separate search from other random starts gave one over ten times higher in 1 (2%), by 300,000 times, and over ten times lower in 2.", "DFT refines only the potential's lowest saddle for a stage, unless that fails. "], "molecules": {"ScBr3": {"spin": "singlet", "reacting_bonds": ["Sc–Br 2.41 Å, order 1.12"], "charges_e": ["Sc +0.59"], "dipole_D": 0.01, "symmetry_number": 6}, "In(CH3)3": {"spin": "singlet", "reacting_bonds": ["In–C 2.15 Å, order 1.03"], "charges_e": ["In +0.60"], "dipole_D": 0.01, "symmetry_number": 6}, "Sc(CH3)Br2": {"spin": "singlet", "reacting_bonds": ["Sc–C 2.13 Å, order 1.09"], "charges_e": ["Sc +0.67"], "dipole_D": 1.66, "symmetry_number": 2}, "In(CH3)2Br": {"spin": "singlet", "reacting_bonds": ["In–Br 2.49 Å, order 0.93"], "charges_e": ["In +0.59"], "dipole_D": 3.8, "symmetry_number": 2}}, "reaction_enthalpy_at_298_K_kJ_mol": {"ωB97M-V": 34.9, "PW6B95-D3(BJ)": 37.3, "PBE0-D3(BJ)": 36.3, "r²SCAN-D4": 37.7, "CCSD(T)": 43.8, "range": "8.9 kJ/mol, 23% of their mean size", "signs": "agree"}, "of_which_zero_point_kJ_mol": -2.4, "reaction_entropy_at_298_K_J_mol_K": 14.8, "ωB97M-V_reaction_free_energy_at_1_bar_kJ_mol": {"100 °C": 29.2, "200 °C": 27.5, "300 °C": 25.7, "400 °C": 23.9}, "paths": [{"whole_spin": "singlet", "tries": 64, "path": "The lowest found. A lower one may exist.", "stages": [{"no_barrier": "On the potential the free reactants can fall together into an intermediate with both the old and the new bonds with no barrier. ωB97X-D3(BJ) single points at 23 places on that approach, from +2 to -180 kJ/mol over those molecules in their lowest spins, show none over 4 kJ/mol, though one between two of them wouldn't show, and that functional and basis tend to bind more than ωB97M-V does."}, {"no_barrier": "On the potential the free products can fall together into an intermediate with both the old and the new bonds with no barrier. ωB97X-D3(BJ) single points at 25 places on that approach, from +2 to -216 kJ/mol over those molecules in their lowest spins, show none over 4 kJ/mol, though one between two of them wouldn't show, and that functional and basis tend to bind more than ωB97M-V does."}], "lowest_complexes_found": [{"what": "an intermediate with both the old and the new bonds", "enthalpy_over_the_free_reactants_at_298_K_kJ_mol": {"ωB97M-V": -132.7, "PW6B95-D3(BJ)": -133.2, "PBE0-D3(BJ)": -135.5, "r²SCAN-D4": -136.5, "range": "3.8 kJ/mol, 3% of their mean size", "signs": "agree"}, "entropy_at_298_K_J_mol_K": -183.4, "parting": ["Sc–Br 2.52 Å, order 0.81", "In–C 2.34 Å, order 0.41"], "forming": ["Sc–C 2.25 Å, order 0.72", "In–Br 2.74 Å, order 0.32"], "charge_on_the_first_reactants_atoms_e": -0.15}, {"what": "the products' complex", "enthalpy_over_the_free_reactants_at_298_K_kJ_mol": {"ωB97M-V": -134.1, "PW6B95-D3(BJ)": -132.5, "PBE0-D3(BJ)": -133.8, "r²SCAN-D4": -133.0, "range": "1.6 kJ/mol, 1% of their mean size", "signs": "agree"}, "entropy_at_298_K_J_mol_K": -171.6, "parting": ["Sc–Br 2.57 Å, order 0.67", "In–C 5.29 Å, order 0.00"], "forming": ["Sc–C 2.13 Å, order 1.15", "In–Br 2.72 Å, order 0.41"], "other_bonds_between_the_two": ["Br–In 2.72 Å, order 0.41"], "charge_on_the_first_reactants_atoms_e": -0.07}, {"what": "the reactants' complex", "enthalpy_over_the_free_reactants_at_298_K_kJ_mol": {"ωB97M-V": -87.5, "PW6B95-D3(BJ)": -88.2, "PBE0-D3(BJ)": -91.7, "r²SCAN-D4": -91.7, "range": "4.2 kJ/mol, 5% of their mean size", "signs": "agree"}, "entropy_at_298_K_J_mol_K": -161.7, "parting": ["Sc–Br 2.44 Å, order 1.06", "In–C 2.21 Å, order 0.79"], "forming": ["Sc–C 2.40 Å, order 0.50", "In–Br 5.58 Å, order 0.00"], "charge_on_the_first_reactants_atoms_e": -0.32}]}], "rates": {"no_saddle": "The methods enter only by the reaction's free energy, so their agreement says nothing of the rate's error.", "°C": [100, 200, 300, 400], "log10_rate_constant_cm3_per_molecule_and_s": {"ωB97M-V": [-13.8, -12.7, -11.9, -11.4], "PW6B95-D3(BJ)": [-14.1, -12.9, -12.2, -11.6], "PBE0-D3(BJ)": [-14.0, -12.8, -12.1, -11.5], "r²SCAN-D4": [-14.2, -13.0, -12.2, -11.6], "CCSD(T)": [-15.0, -13.7, -12.7, -12.1], "range": [1.2, 1.0, 0.8, 0.7]}, "ωB97M-V_log10_chance_per_collision": [-4.1, -3.1, -2.4, -1.9], "ωB97M-V_limited_at_300_°C_by": "the products' parting, so this is only a ceiling, and the need to line up can make the real rate far lower"}, "doubts": ["Some of these results are doubtful; see the notes after them."], "notes_on_the_results": {"doubts": ["At 100 °C and 1 bar a complex's free energy in ωB97M-V is 69 kJ/mol under both the free reactants' and the products'. So once collisions have cooled it the pair can be held there, and the products may come far more slowly than this rate, which counts only free reactants."]}, "run_times": ["search over shapes, conformers and spins, with the learned potential OrbMol-v2, 4 runs (4 to 13 atoms): 17 to 25 s each on 4 vCPUs (AMD EPYC, Intel Xeon).", "ωB97X-D3(BJ) relaxations and vibrations, and single points in four functionals, in PySCF, 3 runs (4 to 10 atoms): 132 to 288 s each on 8 vCPUs (AMD EPYC, Intel Xeon).", "ωB97X-D3(BJ) relaxations and vibrations, and single points in four functionals, in PySCF (13 atoms): 356 s on 4 vCPUs (AMD EPYC).", "search for a reaction's path, with the learned potential OrbMol-v2 (17 atoms): 383 s on 16 vCPUs (AMD EPYC).", "ωB97X-D3(BJ) single points along a path, in PySCF, 2 runs (17 atoms): 841 to 978 s each on 16 vCPUs (AMD EPYC).", "ωB97X-D3(BJ) relaxation of a complex, its vibrations, and single points in four functionals, in PySCF, 3 runs (17 atoms): 1,632 to 3,369 s each on 16 vCPUs (AMD EPYC).", "CCSD(T) in a triple-zeta basis, and MP2 in that and a quadruple-zeta one, in PySCF, 3 runs (4 to 13 atoms): 346 to 657 s each on 8 vCPUs (AMD EPYC).", "CCSD(T) in a triple-zeta basis, and MP2 in that and a quadruple-zeta one, in PySCF (10 atoms): 348 s on 16 vCPUs (AMD EPYC)."]}